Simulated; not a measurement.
{"formula": "CuCoZrS4", "space_group": "Imma", "property": "elastic stiffness", "method": {"name": "r²SCAN, from the stresses under strains of about 1% with the atoms relaxed, at 0 K", "program": "dft", "known_error": "In our tests of r²SCAN on semiconductors and insulators without moments, the bulk modulus was typically 6% from the measured one (167 crystals), and the shear modulus 4%, mostly too high (57). The strained cells have tetrahedra with Blöchl's correction."}, "notes": ["The constants are the independent ones, in Voigt's notation, with x along a and y in the plane of a and b.", "The first three moduli are a polycrystal's, as Hill's means of Reuss's and Voigt's bounds, and they give the sound speeds and the Debye temperature. The hydrostatic bulk modulus is a single crystal's, in the limit of zero pressure. The minimum conductivity is Cahill's estimate of what vibrations alone would carry in the same solid fully disordered, at high temperature, and isn't the crystal's.", "An elastically stable crystal can still have unstable vibrations.", "The remaining notes are on the crystal's structure and ground state.", "r²SCAN puts Cu's and Ag's filled d levels too high, so such a compound's gap is typically 0.6 to 1.1 eV too narrow, and can close."], "structure": {"cell": {"a": 7.125, "b": 7.084, "c": 9.916}, "sites": [["Cu", "4e", 0, 0.25, 0.6193], ["Co", "4a", 0, 0, 0], ["Zr", "4c", 0.25, 0.25, 0.25], ["S", "8h", 0, -0.0029, 0.2359], ["S", "8i", 0.2181, 0.25, 0.9937]], "relaxed_in": "r²SCAN", "starting_structure": "a guess, made by putting other elements into a structure that a learned potential had relaxed, and scaling its cell"}, "values": {"bulk_modulus_GPa": 98.0, "shear_modulus_GPa": 39.3, "young_modulus_GPa": 104, "poisson_ratio": 0.32, "elastically_stable": true, "elastic_constants_GPa": {"C11": 170, "C12": 56.6, "C13": 71.5, "C22": 168, "C23": 77.6, "C33": 134, "C44": 44.0, "C55": 35.0, "C66": 33.0}, "density_g_per_cm3": 4.54, "hydrostatic_bulk_modulus_GPa": 97.8, "bulk_modulus_bounds_GPa": [97.8, 98.2], "shear_modulus_bounds_GPa": [38.4, 40.2], "universal_anisotropy_index": 0.23, "bulk_over_shear_modulus": 2.49, "young_moduli_along_x_y_z_GPa": [130, 122, 84.7], "linear_compressibilities_along_x_y_z_per_TPa": [3.2, 3.02, 4.01], "longitudinal_sound_speed_km_per_s": 5.76, "transverse_sound_speed_km_per_s": 2.94, "mean_sound_speed_km_per_s": 3.3, "debye_temperature_K": 375, "minimum_lattice_thermal_conductivity_W_per_m_K": 0.95}, "ground_state": {"method": "r²SCAN", "program": "dft", "energy_above_hull_meV_per_atom": 71, "magnetic_order": "none"}, "run_times": {"this_property": ["r²SCAN relaxation in a fixed cell for the elastic constants, 6 runs (14 atoms, 10×10×10 k-mesh): from 38 s (4 steps) to 55 s (5 steps) on 16 vCPUs (AMD EPYC), summing to 4.4 min."]}}